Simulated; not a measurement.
{"property": "energy of slip along a plane", "host": "BeO", "host_structure": "wurtzite", "slip": "slip by 1/3[-1 2 -1 0] on (1 0 -1 0)", "condition": "+2% of biaxial strain", "series": ["The slip by 1/3[-1 2 -1 0] on (1 0 -1 0) in wurtzite BeO, by biaxial strain"], "definition": "It's the generalised stacking-fault energy: the excess over the perfect crystal, for each unit of area, as the crystal above a plane slips on that below. Its highest value is the unstable fault energy, and isn't a dislocation's Peierls barrier. On the straight path the atoms and the cell relax only along the normal. Its second half mirrors its first. On the free path they also relax sideways, at right angles to the vector. No atom relaxes along the vector, and the plane keeps its smallest cell, so a lower route may exist. Where the plane has unlike gaps between its layers of atoms, the curve is for one of them, which the structure shows. The strain lies in the fault's plane, and the crystal is free along the normal.", "method": "r²SCAN, with plane waves and PAW, in a leaning periodic cell of 40 atoms with no vacuum, and one slip plane in its 23 Å. The learned potential PET-MAD mapped 99 shifts, up to 0.9 Å to either side of the straight path, in the unstrained neutral crystal. Its lowest route gave the free path's starts. The plane waves faded out smoothly about a cutoff of 540 eV, with Gaussian smearing of 0.05 eV, and energies are taken to zero width. It was relaxed on 10×6×1 k-points, and its energy is on 17×10×1 (generalised). The DFT code's search for lower electronic states ran on each final structure, and included magnetic ones. HSE06, PBEsol and LDA repeated the highest points as single points on r²SCAN's structures, at 510, 510 and 510 eV. The structures were scaled by 1.000 for PBEsol and 0.990 for LDA, which brings the pure host to that functional's own volume. HSE06 took the coarser mesh, and its energies add r²SCAN's change from that to the finer one. There is no spin–orbit coupling, and no vibration or temperature. Neighbours are listed out to 2.00 Å, or to 1.22 times the nearest one's distance if that is more.", "known_errors": "The energy of slip hasn't been checked against measurements. Cells half as long again moved six curves' tops by 0.3% on average. A search on a wider grid, with about four times the points, found no lower unbroken path for any of 20 curves drawn at random. The effect of strain or of carriers hasn't been checked against measurements.", "geometry_r2SCAN": {"vector_in_the_printed_cells_ang": [-2.745, 0.0, 0.0], "its_length_ang": 2.745, "gap_between_the_atomic_planes_ang": 1.541}, "straight_path": {"highest_energy_mJ_per_m2": {"r2SCAN": 2741, "HSE06": 2760, "PBEsol": 2643, "LDA": 2818}, "agreement": "The methods agree on the sign. They span 175, or 6% of their mean size.", "its_share_of_the_vector": 0.5, "steepest_slope_r2SCAN_GPa": 35.32, "curve_r2SCAN": {"share_of_the_vector": [0.1, 0.2, 0.3, 0.4, 0.5], "energy_mJ_per_m2": [284, 1051, 1990, 2586, 2741], "restoring_stress_GPa": [20.21, 33.9, 30.82, 12.35, 0.0], "expansion_along_the_normal_ang": [0.02, 0.08, 0.18, 0.34, 0.42], "gap_on_the_mesh_eV": [8.2, 7.94, 7.59, 7.14, 6.93], "shortest_distance_across_the_plane_ang": ["Be–O 1.67", "O–Be 1.76", "Be–O 1.97", "O–Be 2.31", "O–Be 2.55"]}, "at_the_highest_point_r2SCAN": {"on_the_coarser_mesh_mJ_per_m2": 2741, "nearest_inequivalent_atoms": [{"element": "Be", "height_ang": -3.32, "neighbours_ang": "2 O at 1.650, 1 O at 1.671, 1 O at 1.680", "bader_charge_e": 1.76}, {"element": "O", "height_ang": -3.3, "neighbours_ang": "2 Be at 1.656, 1 Be at 1.680, 1 Be at 1.695", "bader_charge_e": -1.76}, {"element": "O", "height_ang": -1.74, "neighbours_ang": "2 Be at 1.615, 1 Be at 1.671, 1 Be at 1.681", "bader_charge_e": -1.78}, {"element": "Be", "height_ang": -1.7, "neighbours_ang": "2 O at 1.641, 1 O at 1.681, 1 O at 1.695", "bader_charge_e": 1.76}, {"element": "Be", "height_ang": -1.09, "neighbours_ang": "2 O at 1.615, 1 O at 1.683", "bader_charge_e": 1.77}, {"element": "O", "height_ang": -0.99, "neighbours_ang": "2 Be at 1.641, 1 Be at 1.683", "bader_charge_e": -1.74}], "cell_ang": [[2.745, 0.0, 0.0], [0.0, 4.458, 0.0], [-1.372, 0.0, 23.519]], "atoms_ang": ["Be 0.000 0.000 0.560", "O 0.000 2.778 0.569", "O 1.372 0.549 1.319", "Be 1.372 2.229 1.328", "Be 1.372 0.000 2.870", "O 1.372 2.778 2.879", "O 0.000 0.549 3.629", "Be 0.000 2.229 3.637", "Be 0.000 0.000 5.182", "O 0.000 2.778 5.189", "O 1.372 0.549 5.938", "Be 1.372 2.229 5.943", "Be 1.372 0.000 7.499", "O 1.372 2.778 7.499", "O 0.000 0.549 8.246", "Be 0.000 2.229 8.233", "Be 0.000 0.000 9.849", "O 0.000 2.778 9.811", "O 1.372 0.549 10.562", "Be 1.372 2.229 10.461", "Be 0.000 0.000 12.637", "O 0.000 2.778 12.535", "O 1.372 0.549 13.287", "Be 1.372 2.229 13.249", "Be 1.372 0.000 14.864", "O 1.372 2.778 14.852", "O 0.000 0.549 15.599", "Be 0.000 2.229 15.599", "Be 0.000 0.000 17.155", "O 0.000 2.778 17.160", "O 1.372 0.549 17.909", "Be 1.372 2.229 17.916", "Be 1.372 0.000 19.460", "O 1.372 2.778 19.469", "O 0.000 0.549 20.219", "Be 0.000 2.229 20.228", "Be 0.000 0.000 21.769", "O 0.000 2.778 21.779", "O 1.372 0.549 22.528", "Be 1.372 2.229 22.538"]}}, "free_path": {"highest_energy_mJ_per_m2": {"r2SCAN": 2422, "HSE06": 2384, "PBEsol": 2400, "LDA": 2620}, "agreement": "The methods agree on the sign. They span 236, or 10% of their mean size.", "its_share_of_the_vector": 0.5, "curve_r2SCAN": {"share_of_the_vector": [0.1, 0.2, 0.3, 0.4, 0.5, 0.6, 0.7, 0.8, 0.9], "energy_mJ_per_m2": [284, 1051, 1962, 2354, 2422, 2354, 1962, 1051, 284], "restoring_stress_GPa": [20.2, 33.8, 27.2, 5.66, 0.0, -5.66, -27.2, -33.8, -20.2], "expansion_along_the_normal_ang": [0.02, 0.08, 0.2, 0.5, 0.58, 0.5, 0.2, 0.08, 0.02], "move_to_the_side_ang": [0.0, 0.0, 0.0, 0.0, 0.0, 0.0, 0.0, 0.0, 0.0], "gap_on_the_mesh_eV": [8.2, 7.94, 7.58, 7.11, 6.99, 7.11, 7.58, 7.94, 8.2], "shortest_distance_across_the_plane_ang": ["O–Be 1.67", "O–Be 1.77", "O–Be 2.04", "Be–O 2.58", "Be–O 2.81", "Be–O 2.58", "O–Be 2.04", "O–Be 1.77", "O–Be 1.67"]}, "at_the_highest_point_r2SCAN": {"on_the_coarser_mesh_mJ_per_m2": 2422, "nearest_inequivalent_atoms": [{"element": "O", "height_ang": -3.39, "neighbours_ang": "2 Be at 1.652, 1 Be at 1.669, 1 Be at 1.713", "bader_charge_e": -1.76}, {"element": "O", "height_ang": -1.8, "neighbours_ang": "2 Be at 1.619, 1 Be at 1.693, 1 Be at 1.700", "bader_charge_e": -1.77}, {"element": "Be", "height_ang": -1.76, "neighbours_ang": "2 O at 1.626, 1 O at 1.700, 1 O at 1.713", "bader_charge_e": 1.76}, {"element": "Be", "height_ang": -1.25, "neighbours_ang": "1 O at 1.541, 2 O at 1.619", "bader_charge_e": 1.76}, {"element": "O", "height_ang": -1.1, "neighbours_ang": "1 Be at 1.541, 2 Be at 1.626", "bader_charge_e": -1.74}, {"element": "Be", "height_ang": 1.76, "neighbours_ang": "2 O at 1.626, 1 O at 1.700, 1 O at 1.712", "bader_charge_e": 1.76}], "cell_ang": [[2.745, 0.0, 0.0], [0.0, 4.458, 0.0], [-1.372, 0.0, 23.682]], "atoms_ang": ["Be 0.000 0.004 0.483", "O 0.000 2.782 0.493", "O 1.372 0.553 1.242", "Be 1.372 2.233 1.252", "Be 1.372 0.004 2.793", "O 1.372 2.782 2.803", "O 0.000 0.553 3.552", "Be 0.000 2.233 3.561", "Be 0.000 0.005 5.105", "O 0.000 2.782 5.113", "O 1.372 0.553 5.860", "Be 1.372 2.230 5.867", "Be 1.372 0.012 7.423", "O 1.372 2.781 7.425", "O 0.000 0.555 8.165", "Be 0.000 2.224 8.153", "Be 0.000 0.021 9.792", "O 0.000 2.779 9.753", "O 1.372 0.586 10.455", "Be 1.372 2.120 10.303", "Be 0.000 -0.109 12.805", "O 0.000 2.816 12.652", "O 1.372 0.550 13.356", "Be 1.372 2.250 13.316", "Be 1.372 -0.005 14.955", "O 1.372 2.785 14.943", "O 0.000 0.552 15.683", "Be 0.000 2.242 15.684", "Be 0.000 0.002 17.241", "O 0.000 2.782 17.248", "O 1.372 0.553 17.995", "Be 1.372 2.235 18.003", "Be 1.372 0.003 19.547", "O 1.372 2.782 19.556", "O 0.000 0.553 20.305", "Be 0.000 2.233 20.315", "Be 0.000 0.004 21.856", "O 0.000 2.782 21.865", "O 1.372 0.553 22.615", "Be 1.372 2.233 22.625"]}}, "perfect_crystal_r2SCAN": {"space_group": "P6_3mc (186)", "unstrained_cell_to_which_the_indices_refer": {"a_ang": 2.691, "b_ang": 2.691, "c_ang": 4.371, "alpha": 90.0, "beta": 90.0, "gamma": 120.0}, "bulk_modulus_at_fixed_shape_and_sites_GPa": 225, "unstrained_gap_eV": 8.56, "stress_xx_yy_zz_GPa_tension_positive": [9.1, 10.3, 0.0], "atoms": [{"element": "Be", "neighbours_ang": "1 O at 1.645, 2 O at 1.662, 1 O at 1.680", "bader_charge_e": 1.76}, {"element": "O", "neighbours_ang": "1 Be at 1.645, 2 Be at 1.662, 1 Be at 1.680", "bader_charge_e": -1.76}]}, "run_times": ["r²SCAN relaxation of the perfect crystal, in the DFT code (4 atoms): 10 s on 8 vCPUs (AMD EPYC).", "a search of paths of slip on the learned potential PET-MAD (24 atoms): 47 s on 16 vCPUs (AMD EPYC).", "r²SCAN single points of the perfect crystal, in the DFT code (40 atoms): 180 s on 8 vCPUs (Intel Xeon).", "r²SCAN relaxations and single points along a slip, in the DFT code, 14 runs (40 atoms): 57 to 507 s each on 16 vCPUs (AMD EPYC, Intel Xeon).", "HSE06 single points on r²SCAN's structures, in the DFT code (40 atoms): 289 s on 16 vCPUs (AMD EPYC).", "PBEsol search for the perfect crystal's volume, in the DFT code (4 atoms): 4 s on 8 vCPUs (AMD EPYC).", "PBEsol single points on r²SCAN's structures, in the DFT code (40 atoms): 186 s on 16 vCPUs (AMD EPYC 9755).", "LDA search for the perfect crystal's volume, in the DFT code (4 atoms): 4 s on 8 vCPUs (AMD EPYC).", "LDA single points on r²SCAN's structures, in the DFT code (40 atoms): 140 s on 16 vCPUs (AMD EPYC 9755)."]}